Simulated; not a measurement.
{"reaction": "RuF5 + CH3OH → Ru(CH3O)F4 + HF", "what": "Protolysis in the gas: the CH3O of CH3OH takes the place of F on Ru, and that leaves with its H.", "about": "One reaction of two uncharged molecules in the gas. The first is a precursor for atomic layer or chemical vapour deposition, a fragment of one or the product of its earlier exchanges, and the other a co-reactant, etchant, by-product or radical that it may meet. Such reactions run where doses overlap, and are only analogues of those on a surface. The reaction was listed by rule, so the same pair may react faster in another way, and its molecules may never have been made. Each is taken as a monomer, though some, such as BH3 and many of Al's, dimerise. Formulas show which atoms are joined, and no multiple bonds.", "method": {"program": "PySCF 2.15.1, in Gaussian basis sets with density fitting. Elements beyond Kr have scalar-relativistic core potentials, and lighter ones no relativity.", "search": "The learned potential OrbMol-v2 searched each molecule's shapes, conformers and spins. It sought the path from random guesses with the bonds half made, and by drawing the free molecules together, and followed each saddle down on both sides. Isomers of one complex are taken to interconvert freely.", "structures": "The lowest few forms of each molecule and the lowest path's saddles were relaxed in ωB97X-D3(BJ), in def2-TZVP with def2-SVP on C and H. So were that path's intermediates, and the reactants' complex and the deepest one where the potential binds them by over 34 kJ/mol, in one whole spin. That functional also gave the harmonic vibrations (by finite differences), the dipoles, the Mayer bond orders and the Hirshfeld charges, whose free atoms are spherical, spin-restricted Hartree–Fock ones.", "energies": "Single points on those structures in def2-TZVPD, with no counterpoise correction. ωB97M-V is the main method, and each molecule has the spin that is lowest in it. Open shells are unrestricted, and so is a singlet saddle, pair's complex or molecule with a partly filled d shell, where ωB97X-D3(BJ) finds that lower. Those states were tested for stability only in that functional, from which the others start. The d⁰ molecules of Cr, Ru and Os were tested too, unless a doubt says otherwise, but are taken as open shells only where all four functionals prefer that by 8 kJ/mol or more, since exact exchange favours it. Other singlet molecules are restricted and untested. r²SCAN has no exact exchange, and usually puts barriers too low. Spin–orbit coupling is left out, but for the levels of free O, OH and halogen atoms, which are from separate first-order PBE0 runs in our DFT code.", "CCSD(T)": "On restricted Hartree–Fock orbitals with a frozen core, in def2-TZVPP, plus MP2's change on going to def2-QZVPP. It isn't extrapolated to a complete basis. Transition metals' outer s and p shells, and the d shells of Ga to Br and In to I, are correlated in these valence bases with no counterpoise correction, which overbinds their saddles and complexes (by up to 26 kJ/mol, or 39%, in a few tests in MP2).", "thermal_terms": "Ideal gases at 1 bar, of rigid rotors with unscaled harmonic vibrations, each in one conformer. The entropy of modes under about 100 cm⁻¹ is damped by Grimme's formula. All the methods share these terms.", "rates": "Transition-state theory from the free reactants over each saddle, with Eckart's tunnelling. That is in series with their meeting, as hard spheres 5 Å across, and with the products' parting, by detailed balance with such a meeting (or for a single product, with its falling apart at kT/h). They're forward rates, in the limit of high pressure, with any complex in a steady state. An error of 10 kJ/mol changes one eightfold at 300 °C. The shared entropies' error can be tenfold too, and isn't in the spread."}, "known_errors": ["Against measurements on small molecules, ωB97M-V missed three of our five marks. Its reaction enthalpies are off by 7 kJ/mol on average (8%) in 27 cases with no transition metal, which passed, and by 20 (24%) in 14 with one, which missed. Its 16 rates of abstraction are off threefold on average, which passed. Its 12 other rates are off twentyfold, and their changes between like cases by 106%, which missed. The worst are its only two of transition metals: Ti(NMe2)4 with NH3 is ten million times too slow, for no known reason, and Fe(CO)4 with H2, which changes spin, 20,000 times too fast. Its 20 activation energies are off by 7 kJ/mol (42%), which missed. In that order CCSD(T), which lacks that Ti case, is off by 6%, 16%, elevenfold, eightfold and 21%. Four more cases have no calculated rate. Nearly all the rates are of silanes and germanes, and none is of Mo, W, Ru, Rh or Ir, nor of an exchange between centres, a silylation, an addition to an oxo or a transfer of O.", "In 47 random cases with a rate, most of them small, a separate search from other random starts gave one over ten times higher in 1 (2%), by 300,000 times, and over ten times lower in 2.", "DFT refines only the potential's lowest saddle for a stage, unless that fails. "], "molecules": {"RuF5": {"spin": "quartet", "reacting_bonds": ["Ru–F 1.83 Å, order 0.89"], "charges_e": ["Ru +1.02"], "dipole_D": 0.68, "symmetry_number": 4}, "CH3OH": {"spin": "singlet", "reacting_bonds": ["H–O 0.96 Å, order 0.98"], "dipole_D": 1.78, "symmetry_number": 1}, "Ru(CH3O)F4": {"spin": "quartet", "other_spins_over_it_kJ_mol": {"doublet": {"ωB97M-V": 33.9, "PW6B95-D3(BJ)": 37.2, "PBE0-D3(BJ)": 45.7, "r²SCAN-D4": 56.8}}, "reacting_bonds": ["Ru–O 1.79 Å, order 1.19"], "charges_e": ["Ru +0.96"], "dipole_D": 3.17, "symmetry_number": 1}, "HF": {"spin": "singlet", "reacting_bonds": ["H–F 0.93 Å, order 0.97"], "dipole_D": 1.9, "symmetry_number": 1}}, "reaction_enthalpy_at_298_K_kJ_mol": {"ωB97M-V": -71.2, "PW6B95-D3(BJ)": -75.5, "PBE0-D3(BJ)": -73.4, "r²SCAN-D4": -69.4, "CCSD(T)": -86.7, "range": "17.3 kJ/mol, 23% of their mean size", "signs": "agree"}, "of_which_zero_point_kJ_mol": -5.7, "reaction_entropy_at_298_K_J_mol_K": -17.4, "ωB97M-V_reaction_free_energy_at_1_bar_kJ_mol": {"100 °C": -64.5, "200 °C": -62.7, "300 °C": -61.1, "400 °C": -59.7}, "paths": [{"whole_spin": "quartet", "tries": 192, "path": "The lowest found. A lower one may exist.", "stages": [{"saddle_between": "the reactants' complex and the products' complex, by descents in DFT", "imaginary_mode_cm-1": "471i", "enthalpy_over_the_free_reactants_at_298_K_kJ_mol": {"ωB97M-V": -90.1, "PW6B95-D3(BJ)": -86.4, "PBE0-D3(BJ)": -89.8, "r²SCAN-D4": -102.6, "CCSD(T)": -99.1, "range": "16.2 kJ/mol, 17% of their mean size", "signs": "agree"}, "of_which_zero_point_kJ_mol": -1.7, "entropy_at_298_K_J_mol_K": -166.6, "parting": ["Ru–F 2.10 Å, order 0.44", "H–O 1.37 Å, order 0.28"], "forming": ["Ru–O 1.94 Å, order 0.77", "H–F 1.06 Å, order 0.64"], "charge_on_the_first_reactants_atoms_e": -0.1, "spin_on_them": 2.88, "structure_Å": "Ru 0.00 0.00 0.00; F -0.42 1.38 -1.13; F -1.23 0.59 1.22; F 1.44 0.85 0.67; F 0.33 -1.49 1.03; F -1.33 -1.18 -1.11; C 2.04 -1.71 -1.29; H 2.85 -1.08 -0.90; H 1.83 -2.53 -0.60; H 2.32 -2.10 -2.28; O 0.88 -0.89 -1.48; H -0.41 -1.35 -1.61"}], "lowest_complexes_found": [{"what": "the reactants' complex", "enthalpy_over_the_free_reactants_at_298_K_kJ_mol": {"ωB97M-V": -164.9, "PW6B95-D3(BJ)": -157.5, "PBE0-D3(BJ)": -156.5, "r²SCAN-D4": -166.0, "range": "9.5 kJ/mol, 6% of their mean size", "signs": "agree"}, "entropy_at_298_K_J_mol_K": -159.4, "parting": ["Ru–F 1.85 Å, order 0.83", "H–O 0.97 Å, order 0.93"], "forming": ["Ru–O 2.09 Å, order 0.46", "H–F 2.33 Å, order 0.00"], "charge_on_the_first_reactants_atoms_e": -0.28, "spin_on_them": 2.98}]}], "rates": {"°C": [100, 200, 300, 400], "log10_rate_constant_cm3_per_molecule_and_s": {"ωB97M-V": [-9.4, -9.3, -9.3, -9.3], "PW6B95-D3(BJ)": [-9.4, -9.3, -9.3, -9.3], "PBE0-D3(BJ)": [-9.4, -9.3, -9.3, -9.3], "r²SCAN-D4": [-9.4, -9.3, -9.3, -9.2], "CCSD(T)": [-9.4, -9.3, -9.3, -9.3], "range": [0.0, 0.0, 0.0, 0.1]}, "ωB97M-V_log10_chance_per_collision": [0.0, 0.0, 0.0, 0.0], "ωB97M-V_limited_at_300_°C_by": "the reactants' meeting, so this is only a ceiling, and the need to line up can make the real rate far lower", "ωB97M-V_tunnelling_factor_at_the_highest_saddle": [1.0, 1.0, 1.0, 1.0]}, "doubts": ["Some of these results are doubtful; see the notes after them."], "notes_on_the_results": {"doubts": ["Its highest saddle lies below the free reactants in electronic energy, where transition-state theory overstates the rate. No barrier was sought on the way into the complex before it."]}, "run_times": ["search over shapes, conformers and spins, with the learned potential OrbMol-v2, 4 runs (2 to 10 atoms): 12 to 48 s each on 4 vCPUs (AMD EPYC, Intel Xeon).", "ωB97X-D3(BJ) relaxations and vibrations, and single points in four functionals, in PySCF (6 atoms): 4,537 s on 16 vCPUs (AMD EPYC).", "ωB97X-D3(BJ) relaxations and vibrations, and single points in four functionals, in PySCF, 2 runs (2 to 6 atoms): 10 to 31 s each on 4 vCPUs (AMD EPYC).", "ωB97X-D3(BJ) relaxations and vibrations, and single points in four functionals, in PySCF (10 atoms): 1,200 s on 8 vCPUs (AMD EPYC).", "search for a reaction's path, with the learned potential OrbMol-v2, 2 runs (12 atoms): 227 to 562 s each on 16 vCPUs (AMD EPYC).", "ωB97X-D3(BJ) saddle search and vibrations, and single points in four functionals, in PySCF (12 atoms): 2,707 s on 8 vCPUs (AMD EPYC).", "ωB97X-D3(BJ) relaxation of a complex, its vibrations, and single points in four functionals, in PySCF (12 atoms): 1,502 s on 8 vCPUs (AMD EPYC).", "CCSD(T) in a triple-zeta basis, and MP2 in that and a quadruple-zeta one, in PySCF, 2 runs (10 to 12 atoms): 5,504 to 16,513 s each on 32 vCPUs (AMD EPYC, Intel Xeon).", "CCSD(T) in a triple-zeta basis, and MP2 in that and a quadruple-zeta one, in PySCF (6 atoms): 1,750 s on 16 vCPUs (AMD EPYC).", "CCSD(T) in a triple-zeta basis, and MP2 in that and a quadruple-zeta one, in PySCF, 2 runs (2 to 6 atoms): 4 to 21 s each on 4 vCPUs (AMD EPYC)."]}